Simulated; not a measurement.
{"formula": "SrOs2F11", "space_group": "I4/mcm", "property": "magnetic ground state among collinear orders", "method": {"name": "r²SCAN", "program": "dft", "known_error": "On insulators without a U in our tests, it told rightly whether a magnet has a net moment or is an antiferromagnet in 124 of 135, missed measured ordered moments by 0.4 μB on average, and gave an order to 9 of 22 that really have none. Its competing phases and elements may have used any of our builds. Put on one zero, their energies agreed within 0.13 meV per atom in nine of ten, but about one magnetic run in fifty ended in another state."}, "notes": ["The moments are spins alone, and a site's is that within a sphere whose radius is about 0.4 of its atom's shortest bond. That holds only a third to three quarters of a 4d or 5d ion's spin.", "A label such as F1 counts that element's sites, in the structure's order.", "The values with spin–orbit coupling rest on a further run, with no atom moved and the spins started along c. All the others leave it out.", "The magnetic orders were compared without spin–orbit coupling, which is strong on Os, and can change which is lowest."], "caution": "Some of these results are doubtful; see the notes after them.", "values": {"magnetic_order": "ferromagnetic", "kind_of_order_is_decided_in_this_method": false, "net_moment_μB_per_formula_unit": 5.0, "magnetisation_T": 0.27, "site_moments_μB": {"Os": 1.15, "F1": 0.11, "F2": 0.11, "F3": 0.09}, "with_spin_orbit": {"sizes_of_spin_moments_μB": {"Os": 1.1}, "net_spin_moment_μB_per_formula_unit": 4.79}, "without_it_on_the_same_k_points": {"sizes_of_spin_moments_μB": {"Os": 1.15}, "net_spin_moment_μB_per_formula_unit": 5.0}, "list_of_orders": [{"order": "spins opposed in none of the Os–Os pairs at 4.03 Å, none at 4.79 Å and all at 5.88 Å", "energy_meV_per_magnetic_atom": -0.6}, {"order": "spins opposed in none of the Os–Os pairs at 4.03 Å, all at 4.79 Å and none at 5.88 Å", "energy_meV_per_magnetic_atom": -0.1}, {"order": "parallel spins", "energy_meV_per_magnetic_atom": 0}, {"order": "spins opposed in none of the Os–Os pairs at 4.03 Å, half at 4.79 Å and half at 5.88 Å", "energy_meV_per_magnetic_atom": 0.0}, {"order": "spins opposed in all of the Os–Os pairs at 4.03 Å, half at 4.79 Å and all at 5.88 Å", "energy_meV_per_magnetic_atom": 69}]}, "structure": {"cell": {"a": 8.989, "c": 10.792}, "sites": [["Sr", "4a", 0, 0, 0.25], ["Os", "8h", 0.1585, 0.6585, 0], ["F", "4d", 0, 0.5, 0], ["F", "8h", 0.304, 0.804, 0], ["F", "32m", 0.0573, 0.2326, 0.3731]], "relaxed_in": "r²SCAN", "starting_structure": "a guess, made by putting other elements into another crystal's structure, and relaxing or resizing it with learned potentials"}, "ground_state": {"method": "r²SCAN", "program": "dft", "energy_above_hull_meV_per_atom": 0}, "notes_on_the_results": {"notes": ["By their coarse meshes of k-points, the list's energies can be several meV off.", "The magnetic order is undecided, since the lowest states are too close to rank with confidence. One of them has opposed spins and no net moment, and the values are for another. The pairs that F bridges at over 140° are Os–F–Os at 4.03 Å (180°).", "No state is clearly lower than this one, of those found from 11 collinear starts. The list's distances and energies, per Os, are from rougher runs with fewer k-points, on the structure relaxed from parallel spins. With the full k-points, and relaxed only where that promised a gain, the best other state lies 0.5 meV per Os lower. That is so slight that parallel spins are shown by convention. In the rougher runs, an opposed order at 0.0 meV per Os has a gap in r²SCAN that is 0.10 eV wider than parallel spins'. The list leaves out further states, from 0.0 up. In the list, the state at +69 is a metal.", "Without a U, the gap in r²SCAN of a compound with moments on an open d shell can be several times too narrow."]}}